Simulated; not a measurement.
{"formula": "Ca2ScIr7P3", "space_group": "Cm", "property": "plasma frequency and Fermi velocity", "method": {"name": "r²SCAN", "program": "The DFT code and BoltzTraP2 26.3.1", "known_error": "In our tests on 28 metals, its plasma frequencies missed the measured ones by 13% in the median and were mostly too high, most of all in the magnets Fe and FeSn, at 1.7 and 2.6 times the measured."}, "notes": ["BoltzTraP2 interpolated the bands from 2061 irreducible k-points. The sums over the Fermi surface are at 300 K, without spin–orbit coupling. The plasma frequency is Drude's, unscreened. All electrons are taken to have one mean free path λ, which isn't calculated. Correlations that make electrons heavier are left out."], "values": {"plasma_frequency_eV": 2.96, "rms_fermi_velocity_1e5_m_per_s": 3.23, "resistivity_times_mean_free_path_1e-16_ohm_m2": 19.8, "lowest_plasma_frequency_eV": 1.87, "highest_plasma_frequency_eV": 3.52, "resistivity_times_mean_free_path_along_best_axis_1e-16_ohm_m2": 14.5, "resistivity_times_mean_free_path_along_worst_axis_1e-16_ohm_m2": 40.8}, "structure": {"cell": {"a": 26.217, "b": 3.948, "c": 4.065, "beta": 96.51}, "sites": [["Ca", "2a", 0, 0, 0], ["Ca", "2a", 0.3236, 0, 0.2333], ["Sc", "2a", 0.1602, 0, 0.1181], ["Ir", "2a", 0.0848, 0, 0.5626], ["Ir", "2a", 0.2355, 0, 0.6727], ["Ir", "2a", 0.4438, 0, 0.5069], ["Ir", "2a", 0.5852, 0, 0.0632], ["Ir", "2a", 0.6599, 0, 0.618], ["Ir", "2a", 0.7349, 0, 0.1721], ["Ir", "2a", 0.8753, 0, 0.7728], ["P", "2a", 0.5348, 0, 0.5236], ["P", "2a", 0.7846, 0, 0.7076], ["P", "2a", 0.9111, 0, 0.2979]], "relaxed_in": "r²SCAN", "starting_structure": "a guess, made by putting other elements into another crystal's structure, and relaxing or resizing it with learned potentials"}, "ground_state": {"method": "r²SCAN", "program": "dft", "energy_above_hull_meV_per_atom": 7, "magnetic_order": "none"}, "notes_on_the_results": {"notes": ["The plasma frequency is 3.52 eV at 2° from the normal to the ab plane, 3.21 along b and 1.87 at 2° from a, with a root mean square of 2.96. On their own k-mesh, these sums have 0.52 states per eV and atom at the Fermi level.", "The resistivity times λ is 14.5 × 10⁻¹⁶ Ω m² normal to the ab plane, 17.3 along b and 40.8 along a, with a harmonic mean of 19.8."]}, "run_times": {"this_property": ["r²SCAN single point with band energies, 8 runs (13 atoms, 240 k-points): from 26 s (bands at 111 k-points) to 66 s (bands at 1,031 k-points) on 16 vCPUs (AMD EPYC), summing to 6.1 min.", "BoltzTraP2, band interpolation and Boltzmann transport, 4 runs (13 atoms, 10 bands): from 3 s (111 irreducible k-points) to 21 s (2,061 irreducible k-points) on 4 vCPUs (AMD EPYC), summing to 34 s.", "Together these used 1.7 vCPU-hours."]}}